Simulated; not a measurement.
{"title": "Ordered monolayers of R–PO(OH)₂ (R = 1H,1H,2H,2H-perfluorodecyl) on bare Cu(110)", "method": "Plane-wave PAW DFT in VASP 6.6.1, at 0 K with no vibrations. rev-vdW-DF2 relaxed the structures, and r²SCAN+rVV10, optB88-vdW and BEEF-vdW are single points on those. The three vdW-DFs use VASP's recommended PAW datasets at 500 eV, and r²SCAN+rVV10 harder ones at 600 eV. The single points have real-space projectors, a dipole correction and on a metal a finer mesh of k-points than the relaxations. Smearing is Gaussian, of 0.15 eV on a metal and otherwise 0.03, and energies are extrapolated to none. At each density, rigid molecules with extended chains were packed from random starts, the learned potential PET-MAD-S with D3 relaxed and varied the best of those, and DFT relaxed the lowest few. The free molecule is the lowest of up to four conformers, with its chain extended. A second search on the potential began from the lowest arrangements of the heads and their protons that it had found with ethyl tails.", "known_errors": "This kind of calculation missed our marks against measured monolayers, each of which was compared at its measured density, or else at the one with the lowest energy per molecule. For 33 layers the change of work function was off by 0.5 to 0.6 eV (69 to 87%, by the functional), mostly too negative, which is about as poor as guessing one value. Only 8 of those were measured from a clean face, and there rev-vdW-DF2 was off by 0.4 eV (56%). The tilts of 22 were off by 23° (109%), mostly too large. The thicknesses of 13 were off by 18%, and the densities of 18 by 19%, both mostly too small. The energies are unchecked. A second, harder search of 55 random layers found a packing over 0.1 eV lower for 3 of them, by up to 0.3 eV (16%). It moved their changes of work function, which depend strongly on the packing, by about 0.14 eV (12%) on average, and by up to 1.6 eV. Finer k-points moved 16 layers' energies by at most 0.02 eV (0.3% on average). The layer is a perfect crystal with at most three molecules in its cell, on a flat face. So small a cell can space the heads unevenly, which overstates a layer's crowding. A real layer has disordered chains, domains and pinholes, and may rebuild the face, as thiolates do on Cu, Ag and Au by binding adatoms. The search started from the stated form of the head, with acidic protons free to move, so another form may be lower. No barrier to forming the layer, or to its falling apart, was calculated. The energies leave out the entropy that a gas loses on binding, and any solvent, so they don't by themselves say which density forms. ", "face": {"name": "bare Cu(110)", "made": "The slab was cut from the bulk crystal, with 6 atomic layers. The lowest 2 are held at the bulk's places. It keeps the lattice constants of r²SCAN+rVV10, and was relaxed again in each layer's own cell.", "known_error": "This slab is thin: in single points with six more planes, two layers bound about 0.05 eV (2 to 5%) more weakly, and their changes of work function were up to 0.1 eV more negative, which is a third of the smaller."}, "molecule": {"formula": "C₁₀H₆F₁₇O₃P", "smiles": "OP(=O)(O)CCC(F)(F)C(F)(F)C(F)(F)C(F)(F)C(F)(F)C(F)(F)C(F)(F)C(F)(F)F", "R": "1H,1H,2H,2H-perfluorodecyl"}, "equation": "R–PO(OH)₂ → RPO₃H* + ½ H₂", "notation": "* marks what is on the face, and a negative energy is downhill from the clean face and the gas. A tilt is from the face's normal, and the thickness runs from the clean face's highest atom to each molecule's highest, both other than H, and is averaged over the cell's molecules. The change of work function is that of the vacuum level over the face, against that under the slab.", "layers": [{"molecules_per_nm²": 3.72, "area_per_molecule_Å²": 26.9, "molecules_in_the_cell": 2, "k_points": "5×7", "energy_of_the_equation_per_molecule_eV": {"rev-vdW-DF2": -2.59, "r²SCAN+rVV10": -3.14, "optB88-vdW": -3.21, "BEEF-vdW": -2.41}, "energy_per_area_in_rev-vdW-DF2_eV_per_nm²": -9.6, "change_of_work_function_eV": {"rev-vdW-DF2": 0.95, "r²SCAN+rVV10": 1.01, "optB88-vdW": 0.98, "BEEF-vdW": 1.13}, "work_function_of_the_clean_slab_eV": {"rev-vdW-DF2": 4.73, "r²SCAN+rVV10": 4.55, "optB88-vdW": 4.77, "BEEF-vdW": 4.65}, "tilt_of_each_tail_degrees": [25, 25], "thickness_Å": 15.6, "gauche_bonds_within_the_cell's_tails": 0, "each_molecule's_bonds_to_the_face_Å": ["O–Cu 2.06, O–Cu 2.11, O–Cu 2.13, O–Cu 2.19", "O–Cu 1.95, O–Cu 2.00"], "packings_relaxed_with_the_potential": 234, "DFT's_other_packings_above_it_eV_per_molecule": [0.08, 0.17]}, {"molecules_per_nm²": 3.19, "area_per_molecule_Å²": 31.4, "molecules_in_the_cell": 2, "k_points": "4×7", "energy_of_the_equation_per_molecule_eV": {"rev-vdW-DF2": -2.54, "r²SCAN+rVV10": -3.11, "optB88-vdW": -3.12, "BEEF-vdW": -2.31}, "energy_per_area_in_rev-vdW-DF2_eV_per_nm²": -8.1, "change_of_work_function_eV": {"rev-vdW-DF2": 0.22, "r²SCAN+rVV10": 0.25, "optB88-vdW": 0.23, "BEEF-vdW": 0.37}, "work_function_of_the_clean_slab_eV": {"rev-vdW-DF2": 4.73, "r²SCAN+rVV10": 4.56, "optB88-vdW": 4.78, "BEEF-vdW": 4.66}, "tilt_of_each_tail_degrees": [42, 39], "thickness_Å": 13.7, "gauche_bonds_within_the_cell's_tails": 0, "each_molecule's_bonds_to_the_face_Å": ["O–Cu 1.99, O–Cu 2.05", "O–Cu 2.08, O–Cu 2.13, O–Cu 2.14, O–Cu 2.17"], "packings_relaxed_with_the_potential": 236, "DFT's_other_packings_above_it_eV_per_molecule": [0.02, 0.04]}, {"molecules_per_nm²": 2.79, "area_per_molecule_Å²": 35.9, "molecules_in_the_cell": 1, "k_points": "6×9", "energy_of_the_equation_per_molecule_eV": {"rev-vdW-DF2": -2.5, "r²SCAN+rVV10": -3.06, "optB88-vdW": -3.07, "BEEF-vdW": -2.24}, "energy_per_area_in_rev-vdW-DF2_eV_per_nm²": -7.0, "change_of_work_function_eV": {"rev-vdW-DF2": 0.1, "r²SCAN+rVV10": 0.12, "optB88-vdW": 0.12, "BEEF-vdW": 0.26}, "work_function_of_the_clean_slab_eV": {"rev-vdW-DF2": 4.72, "r²SCAN+rVV10": 4.55, "optB88-vdW": 4.76, "BEEF-vdW": 4.65}, "tilt_of_each_tail_degrees": [48], "thickness_Å": 12.8, "gauche_bonds_within_the_cell's_tails": 0, "each_molecule's_bonds_to_the_face_Å": ["O–Cu 2.05, O–Cu 2.12, O–Cu 2.20, O–Cu 2.28"], "packings_relaxed_with_the_potential": 227, "DFT's_other_packings_above_it_eV_per_molecule": [0.05, 0.08]}], "between_the_densities": {"molecules_per_nm²_with_the_lowest_energy_per_molecule": {"rev-vdW-DF2": 3.72, "r²SCAN+rVV10": 3.72, "optB88-vdW": 3.72, "BEEF-vdW": 3.72}, "one_density_is_within_0.05_eV_of_the_lowest_in_every_method": true, "energy_of_each_added_molecule_eV": {"from 2.79 to 3.19 per nm²": {"rev-vdW-DF2": -2.8, "r²SCAN+rVV10": -3.4, "optB88-vdW": -3.5, "BEEF-vdW": -2.8}, "from 3.19 to 3.72 per nm²": {"rev-vdW-DF2": -2.9, "r²SCAN+rVV10": -3.3, "optB88-vdW": -3.7, "BEEF-vdW": -3.0}}, "note": "An added molecule's energy is a small difference between two layers, which magnifies their errors several times."}, "structure_of_one_layer": {"molecules_per_nm²": 3.19, "cell_Å": [[7.552, 7.121, 0.0], [-5.035, 3.56, 0.0], [0.0, 0.0, 42.0]], "atoms_Å": ["Cu -1.26 5.34 1.00 held", "Cu 0.00 7.12 2.26 held", "Cu 1.26 8.90 3.56", "Cu -0.00 -0.02 4.85", "Cu 1.26 1.76 6.13", "Cu -0.01 7.08 7.37", "Cu 1.26 1.78 1.00 held", "Cu 2.52 3.56 2.26 held", "Cu 3.77 5.35 3.57", "Cu 5.02 7.10 4.87", "Cu -1.27 1.77 6.04", "Cu 2.49 3.54 7.41", "Cu 1.26 5.34 1.00 held", "Cu 2.52 7.12 2.26 held", "Cu 3.78 8.89 3.56", "Cu -2.52 3.56 4.83", "Cu -1.28 5.37 6.11", "Cu 2.53 7.13 7.43", "Cu 1.26 8.90 1.00 held", "Cu 0.00 0.00 2.26 held", "Cu 1.26 1.78 3.54", "Cu 2.52 3.57 4.87", "Cu 3.80 5.34 6.20", "Cu 0.02 0.02 7.40", "Cu 3.78 5.34 1.00 held", "Cu 5.04 7.12 2.26 held", "Cu -1.26 1.77 3.53", "Cu 0.00 3.57 4.80", "Cu 1.26 5.35 6.11", "Cu 5.06 7.18 7.40", "Cu 3.78 8.90 1.00 held", "Cu -2.52 3.56 2.26 held", "Cu -1.26 5.35 3.54", "Cu 0.00 7.14 4.85", "Cu 1.25 8.89 6.20", "Cu -2.53 3.57 7.37", "Cu -1.26 1.78 1.00 held", "Cu 0.00 3.56 2.26 held", "Cu 1.26 5.35 3.55", "Cu 2.52 7.13 4.89", "Cu 3.76 8.92 6.18", "Cu -0.02 3.54 7.24", "O 2.53 6.52 9.32", "P 1.68 5.38 9.85", "O 1.95 3.95 9.34", "O 0.14 5.78 9.52", "C 1.84 5.33 11.64", "C 1.62 6.69 12.33", "C 0.42 6.65 13.26", "F 0.53 5.57 14.12", "F -0.75 6.46 12.55", "C 0.27 7.94 14.13", "F 1.48 8.19 14.71", "F -0.01 8.98 13.26", "C -0.83 7.90 15.25", "F -0.57 6.85 16.07", "F -2.04 7.71 14.64", "C -0.91 9.20 16.13", "F 0.31 9.42 16.70", "F -1.21 10.25 15.31", "C -1.98 9.13 17.28", "F -3.21 8.95 16.72", "F -1.69 8.06 18.08", "C -2.03 10.41 18.20", "F -2.31 11.49 17.42", "F -0.81 10.58 18.79", "C -3.10 10.34 19.34", "F -4.34 10.21 18.78", "F -2.85 9.27 20.14", "C -3.15 11.60 20.27", "F -1.99 11.75 20.95", "F -3.40 12.73 19.57", "F -4.16 11.42 21.16", "H -0.46 4.99 9.44", "H 2.85 4.95 11.85", "H 1.15 4.55 12.02", "H 1.46 7.51 11.61", "H 2.50 6.96 12.93", "O -1.15 0.67 8.99", "P -0.99 1.97 9.79", "O -1.20 3.30 9.01", "O 0.46 2.05 10.45", "C -2.19 1.89 11.14", "C -2.26 3.17 11.98", "C -3.40 3.08 12.99", "F -3.28 1.93 13.75", "F -4.62 2.99 12.33", "C -3.44 4.30 13.96", "F -2.23 4.36 14.59", "F -3.60 5.43 13.21", "C -4.57 4.28 15.06", "F -4.38 3.17 15.84", "F -5.78 4.18 14.43", "C -4.60 5.54 16.00", "F -3.37 5.68 16.58", "F -4.85 6.64 15.22", "C -5.68 5.48 17.14", "F -6.91 5.33 16.55", "F -5.43 4.40 17.92", "C -5.73 6.76 18.06", "F -6.00 7.85 17.28", "F -4.51 6.92 18.64", "C -6.81 6.69 19.20", "F -8.04 6.55 18.64", "F -6.55 5.62 20.00", "C -6.86 7.95 20.12", "F -5.70 8.12 20.80", "F -7.12 9.07 19.41", "F -7.86 7.77 21.02", "H 1.07 2.74 10.01", "H -1.92 1.02 11.76", "H -3.16 1.67 10.65", "H -2.46 4.05 11.34", "H -1.32 3.34 12.53"]}, "run_times": ["rev-vdW-DF2 relaxation of a molecule in VASP, with the learned potential PET-MAD-S choosing the steps, 3 runs (37 atoms): 749 to 2,086 s each on 32 vCPUs (AMD EPYC).", "single points of a molecule in VASP, in rev-vdW-DF2, optB88-vdW, BEEF-vdW (37 atoms): 1,159 s on 32 vCPUs (AMD EPYC).", "single points of a molecule in VASP, in r²SCAN+rVV10 (37 atoms): 684 s on 32 vCPUs (AMD EPYC).", "rev-vdW-DF2 relaxation of a molecule in VASP, with the learned potential PET-MAD-S choosing the steps (2 atoms): 160 s on 8 vCPUs (AMD EPYC).", "single points of a molecule in VASP, in rev-vdW-DF2, optB88-vdW, BEEF-vdW (2 atoms): 206 s on 8 vCPUs (AMD EPYC).", "single points of a molecule in VASP, in r²SCAN+rVV10 (2 atoms): 183 s on 8 vCPUs (AMD EPYC).", "search over packings with the learned potential PET-MAD-S and D3, 12 runs (60 to 114 atoms): 311 to 1,894 s each on 32 vCPUs (AMD EPYC, Intel Xeon).", "rev-vdW-DF2 relaxation in VASP, with the learned potential PET-MAD-S choosing the steps, 14 runs (60 to 114 atoms): 1,450 to 12,838 s each on 32 vCPUs (AMD EPYC, Intel Xeon).", "rev-vdW-DF2 relaxation in VASP, with the learned potential PET-MAD-S choosing the steps, 9 runs (24 to 42 atoms): 845 to 5,253 s each on 16 vCPUs (AMD EPYC, Intel Xeon).", "single points in VASP, in rev-vdW-DF2, optB88-vdW, BEEF-vdW, 5 runs (60 to 114 atoms): 2,438 to 6,513 s each on 32 vCPUs (AMD EPYC, Intel Xeon).", "single points in VASP, in r²SCAN+rVV10, 6 runs (24 to 114 atoms): 1,514 to 7,721 s each on 32 vCPUs (AMD EPYC).", "single points in VASP, in rev-vdW-DF2, with spin, 3 runs (60 to 114 atoms): 1,428 to 2,689 s each on 32 vCPUs (AMD EPYC).", "single points in VASP, in rev-vdW-DF2, optB88-vdW, BEEF-vdW, 5 runs (24 to 42 atoms): 2,863 to 7,246 s each on 16 vCPUs (AMD EPYC).", "search over packings with the learned potential PET-MAD-S and D3, 6 runs (36 to 60 atoms): 184 to 641 s each on 16 vCPUs (AMD EPYC, Intel Xeon)."]}